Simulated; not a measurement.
{"material": "Amm2 BaTiO₃(010) on Immm Sr₂PdO₃(001)", "family": "junctions of semiconductors and insulators", "design": {"substrate": "Sr2PdO3", "film": "BaTiO3 Amm2", "fit": 1}, "method": "One abrupt interface between two stoichiometric slabs in vacuum, at 0 K, with the film strained to the substrate. Indices are on the axes of each space group's standard setting. Each crystal was relaxed beforehand in r²SCAN+rVV10 in VASP. The learned potential PET-MAD ranked its faces and endings, and with D3 chose the arrangement, and but for magnetic metals and some other magnets set the film's thinning and inner displacements and each slab's far face, which DFT holds as they are. r²SCAN+rVV10 in our DFT code (PAW, 480 eV, dipole correction) relaxed up to 6 Å on each side of the interface, and the same atoms of each slab alone, for up to three pairs of endings. The values are those of the pair with the highest work of separation less the cost of its two cuts, which is the potential's less what the bare slabs gain in DFT. Band edges are those of the unstrained bulk crystals in HSE06, plus any spin–orbit shift from r²SCAN in VASP, lined up by the atoms' potentials in each slab's middle, and followed to the interface along any field there.", "check_against_measurements": {"summary": "The valence offsets were compared with published measurements on 103 pairs, whatever face was measured, and the conduction offsets on 40, many of them derived from measured gaps. They were 0.91 and 0.93 eV off (root mean square). Half of the valence offsets were within 0.38 eV, but 19 missed by over 1 eV, and the worst by 3.9 eV. Sorted afterwards, those with a face that is said to be made neutral by a partly filled plane, or with a warning of a field, did no better than predicting no change, and those with a gap of over 6 eV were about 1.2 eV off. The work and the dipole are unchecked. About a fifth of the library was added after this comparison: most of its magnets, ordered alloys and semimetals, every crystal of over 24 atoms, and those with Pr, Nd or a noble gas.", "properties": {"valence offset": {"bar": "missed, with a mean error in a change of 0.92 eV, against a bar of 0.35 and 1.76 for predicting no change", "least_change_taken_as_resolved": "0.95 eV"}, "conduction offset": {"bar": "missed, with a mean error in a change of 0.70 eV, against a bar of 0.35 and 1.42 for predicting no change", "least_change_taken_as_resolved": "0.95 eV"}}}, "known_limit": "Our DFT code often warns that a k-mesh, which is shifted off Γ, lacks the crystal's symmetry. For 107 bulk crystals with that warning, the HSE06 gaps were within 0.1 eV of VASP's. Its effect on the slabs is untested.", "warnings": ["Nothing tests how far the two crystals would react in time, or whether this interface could be grown. Other faces, endings or oxygen contents can give very different values."], "caution": "Some of these results are doubtful; see the notes after them.", "substrate": {"formula": "Sr2PdO3", "space_group": "Immm", "lattice_lengths_A": [3.518, 3.992, 12.779], "face": "(001)", "cells_in_the_ending": 1, "outer_planes_before_relaxing": "SrO, PdO at 2.0 Å", "on_the_relaxed_bare_face": "each element's outermost atom lies at a depth of 0.0 Å for O, 0.2 Å for Sr and 2.0 Å for Pd", "hse06_gap_eV": 2.03, "r2scan_rvv10_gap_without_spin_orbit_coupling_eV": 0.57, "spin_orbit_coupling_included": true, "bare_ionisation_energy_eV": 3.9, "bare_electron_affinity_eV": 1.87}, "film": {"formula": "BaTiO3", "space_group": "Amm2", "lattice_lengths_A": [3.972, 5.668, 5.683], "face": "(010)", "cells_in_the_ending": 1, "outer_planes_before_relaxing": "O, BaTiO at 1.4 Å, O₂ at 2.8 Å (the cut goes through a plane of O₂, and leaves it partly filled, with O)", "on_the_relaxed_bare_face": "each element's outermost atom lies at a depth of 0.0 Å for O, 1.1 Å for Ba and 1.2 Å for Ti", "note": "The lattice lengths are the unstrained crystal's, and the bare levels the strained film's.", "hse06_gap_eV": 3.52, "r2scan_rvv10_gap_without_spin_orbit_coupling_eV": 2.44, "spin_orbit_coupling_included": true, "bare_ionisation_energy_eV": 6.91, "bare_electron_affinity_eV": 3.39}, "fit": "3 cells of BaTiO₃(010) on 5 of Sr₂PdO₃(001), with [100] along [010], in 70.2 Å² and 225 atoms; the film is strained by +3.2% and +0.5% in the plane and +0.0% along its normal", "values": {"valence_offset_eV": -2.09, "conduction_offset_eV": -0.61, "work_of_separation_J_per_m2": 0.73, "shortest_distance_across_A": 2.4, "interface_dipole_eV": 0.92, "alignment": "staggered (type II), with the lower conduction edge in BaTiO₃ and the higher valence edge in Sr₂PdO₃"}, "standard_errors": {}, "definitions": {"valence_offset_eV": "The film's valence edge less the substrate's.", "conduction_offset_eV": "The film's conduction edge less the substrate's.", "work_of_separation_J_per_m2": "The energy to part the interface into two relaxed slabs, with the film still strained.", "shortest_distance_across_A": "The shortest distance between an atom of the substrate and one of the film.", "interface_dipole_eV": "How far joining raises the film's levels against the substrate's, from where a common vacuum level puts them."}, "search": ["the learned potential PET-MAD, with D3's dispersion, relaxed 32 placings, and has a work of separation of 0.83 J/m² for this one", "Sr₂PdO₃ ends, before relaxing and in one cell of its face, in SrO, PdO at 2.0 Å", "BaTiO₃ ends, before relaxing and in one cell of its face, in O, BaTiO at 1.4 Å, O₂ at 2.8 Å (the cut goes through a plane of O₂, and leaves it partly filled, with O)"], "other_endings": [], "bonding": "shortest distance across 2.40 Å (O–Sr, the film's atom first); contacts within 1.17 times their covalent radii and 0.7 Å of both atoms' shortest: O–Sr 5.7 per nm² at 2.40–2.99 Å, Ba–O 2.8 per nm² at 2.82–2.85 Å, Ti–Sr 1.4 per nm² at 4.01 Å", "structure": {"cell_A": [[0.0, 3.992, 0.0], [-17.592, 0.0, 0.0], [0.0, 0.0, 60.48]], "symbols": "O Sr Pd O Sr O O Sr Pd O Sr O O Sr Pd O Sr O O Sr Pd O Sr O O Sr Pd O Sr O O Sr Pd O Sr O O Sr Pd O Sr O O Sr Pd O Sr O O Sr Pd O Sr O O Sr Pd O Sr O O Sr Pd O Sr O O Sr Pd O Sr O O Sr Pd O Sr O O Sr Pd O Sr O O Sr Pd O Sr O O Sr Pd O Sr O O Sr Pd O Sr O O Sr Pd O Sr O O Sr Pd O Sr O O Sr Pd O Sr O O Ba Ti O O O Ba Ti O O O Ba Ti O O O Ba Ti O O O Ba Ti O O O Ba Ti O O O Ba Ti O O O Ba Ti O O O Ba Ti O O O Ba Ti O O O Ba Ti O O O Ba Ti O O O Ba Ti O O O Ba Ti O O O Ba Ti O O O Ba Ti O O O Ba Ti O O O Ba Ti O O O Ba Ti O O O Ba Ti O O O Ba Ti O O", "substrate_atoms": 120, "positions_from_the_learned_potential_A": [[-12.31, 2.0, 7.89], [-10.56, 3.99, 8.03], [-12.31, 1.99, 9.93], [-12.32, 3.99, 9.84], [-14.08, 3.99, 11.79], [-12.31, 1.99, 11.97], [-14.07, 3.99, 14.25], [-12.31, 2.0, 14.42], [-14.07, 3.99, 16.3], [-14.07, 2.0, 16.3], [-12.31, 2.0, 18.18], [-14.07, 3.99, 18.35], [-12.31, 2.0, 20.64], [-10.56, 0.0, 20.81], [-12.31, 2.0, 22.69], [-12.31, 3.99, 22.69], [-14.07, 3.99, 24.57], [-12.31, 2.0, 24.74], [-14.08, 0.0, 26.98], [-12.29, 2.0, 27.23], [-14.12, 3.99, 29.01], [-13.98, 2.0, 29.1], [-12.4, 2.0, 31.06], [-10.53, 0.0, 31.33], [-8.79, 2.0, 7.89], [-7.04, 3.99, 8.03], [-8.79, 1.99, 9.93], [-8.8, 3.99, 9.84], [-10.56, 3.99, 11.79], [-8.79, 1.99, 11.97], [-10.56, 3.99, 14.25], [-8.8, 2.0, 14.42], [-10.56, 3.99, 16.3], [-10.56, 2.0, 16.3], [-8.8, 2.0, 18.18], [-10.56, 3.99, 18.35], [-8.8, 2.0, 20.64], [-7.04, 0.0, 20.81], [-8.8, 2.0, 22.69], [-8.8, 3.99, 22.69], [-10.56, 3.99, 24.57], [-8.8, 2.0, 24.74], [-10.56, 0.0, 27.13], [-8.82, 2.0, 27.21], [-10.55, 0.0, 29.24], [-10.57, 2.0, 29.09], [-8.72, 2.0, 30.92], [-7.04, 0.0, 30.98], [-5.28, 2.0, 7.89], [-3.52, 3.99, 8.03], [-5.28, 1.99, 9.93], [-5.28, 3.99, 9.84], [-7.04, 3.99, 11.79], [-5.28, 1.99, 11.97], [-7.04, 3.99, 14.25], [-5.28, 2.0, 14.42], [-7.04, 3.99, 16.3], [-7.04, 2.0, 16.3], [-5.28, 2.0, 18.18], [-7.04, 3.99, 18.35], [-5.28, 2.0, 20.64], [-3.52, 0.0, 20.81], [-5.28, 2.0, 22.69], [-5.28, 3.99, 22.69], [-7.04, 3.99, 24.57], [-5.28, 2.0, 24.74], [-7.05, 0.0, 26.96], [-5.25, 2.0, 27.18], [-7.06, 3.99, 28.99], [-6.96, 2.0, 29.03], [-5.35, 2.0, 30.92], [-3.65, 3.99, 31.22], [-1.76, 2.0, 7.89], [-0.0, 3.99, 8.03], [-1.76, 1.99, 9.93], [-1.77, 3.99, 9.84], [-3.52, 3.99, 11.79], [-1.76, 1.99, 11.97], [-3.52, 3.99, 14.25], [-1.76, 2.0, 14.42], [-3.52, 3.99, 16.3], [-3.52, 2.0, 16.3], [-1.76, 2.0, 18.18], [-3.52, 3.99, 18.35], [-1.76, 2.0, 20.64], [-0.0, 0.0, 20.81], [-1.76, 2.0, 22.69], [-1.76, 3.99, 22.69], [-3.52, 3.99, 24.57], [-1.76, 2.0, 24.74], [-3.53, 0.0, 27.08], [-1.74, 1.99, 27.23], [-3.61, 3.99, 29.16], [-3.45, 2.0, 29.11], [-1.73, 2.0, 30.99], [-17.49, 0.0, 31.15], [-15.83, 2.0, 7.89], [-14.08, 3.99, 8.03], [-15.83, 1.99, 9.93], [-15.84, 3.99, 9.84], [-0.0, 3.99, 11.79], [-15.83, 1.99, 11.97], [0.0, 3.99, 14.25], [-15.83, 2.0, 14.42], [0.0, 3.99, 16.3], [0.0, 2.0, 16.3], [-15.83, 2.0, 18.18], [0.0, 3.99, 18.35], [-15.83, 2.0, 20.64], [-14.07, 0.0, 20.81], [-15.83, 2.0, 22.69], [-15.83, 3.99, 22.69], [-17.59, 3.99, 24.57], [-15.83, 2.0, 24.74], [-0.01, 0.0, 27.05], [-15.82, 2.0, 27.18], [-17.55, 0.0, 29.12], [-17.5, 2.0, 29.06], [-15.75, 2.0, 30.91], [-14.12, 0.0, 31.01], [-2.4, 1.99, 52.59], [-3.82, 0.0, 51.51], [-1.15, 2.0, 51.41], [-0.7, 3.98, 51.48], [-2.23, 1.98, 49.96], [-16.8, 1.98, 50.07], [-0.86, 0.01, 48.6], [-15.63, 2.05, 48.65], [-3.71, 3.95, 48.64], [-16.86, 1.97, 47.24], [-2.2, 1.97, 47.18], [-3.81, 0.02, 45.79], [-0.97, 2.07, 45.79], [-0.77, 3.95, 45.79], [-2.2, 1.97, 44.4], [-16.86, 1.97, 44.34], [-0.88, 0.02, 42.96], [-15.63, 2.07, 42.96], [-3.7, 3.95, 42.96], [-16.86, 1.97, 41.57], [-2.2, 1.97, 41.51], [-3.81, 0.02, 40.12], [-0.97, 2.07, 40.12], [-0.77, 3.95, 40.12], [-2.2, 1.99, 38.76], [-16.87, 1.98, 38.61], [-0.86, 0.02, 37.37], [-15.6, 2.07, 37.27], [-3.7, 3.94, 37.23], [-16.73, 1.98, 35.77], [-2.16, 1.99, 36.0], [-3.67, 0.01, 34.19], [-0.97, 2.04, 34.67], [-0.63, 3.96, 34.6], [-2.13, 1.98, 33.34], [-14.13, 1.99, 52.59], [-15.55, 0.0, 51.51], [-12.88, 2.0, 51.41], [-12.43, 3.98, 51.48], [-13.95, 1.98, 49.96], [-10.94, 1.98, 50.07], [-12.58, 0.01, 48.6], [-9.77, 2.05, 48.65], [-15.44, 3.95, 48.64], [-10.99, 1.97, 47.24], [-13.92, 1.97, 47.18], [-15.54, 0.02, 45.79], [-12.7, 2.07, 45.79], [-12.49, 3.95, 45.79], [-13.92, 1.97, 44.4], [-10.99, 1.97, 44.34], [-12.6, 0.02, 42.96], [-9.77, 2.07, 42.96], [-15.43, 3.95, 42.96], [-10.99, 1.97, 41.57], [-13.92, 1.97, 41.51], [-15.54, 0.02, 40.12], [-12.7, 2.07, 40.12], [-12.49, 3.95, 40.12], [-13.94, 1.99, 38.74], [-11.01, 1.99, 38.58], [-12.55, 0.02, 37.34], [-9.75, 2.09, 37.21], [-15.41, 3.95, 37.25], [-10.91, 1.99, 35.73], [-13.92, 1.98, 35.95], [-15.44, 0.01, 34.35], [-12.75, 2.01, 34.6], [-12.41, 3.99, 34.51], [-13.91, 1.99, 33.26], [-8.27, 1.99, 52.59], [-9.69, 0.0, 51.51], [-7.01, 2.0, 51.41], [-6.57, 3.98, 51.48], [-8.09, 1.98, 49.96], [-5.08, 1.98, 50.07], [-6.72, 0.01, 48.6], [-3.9, 2.05, 48.65], [-9.57, 3.95, 48.64], [-5.13, 1.97, 47.24], [-8.06, 1.97, 47.18], [-9.67, 0.02, 45.79], [-6.84, 2.07, 45.79], [-6.63, 3.95, 45.79], [-8.06, 1.97, 44.4], [-5.13, 1.97, 44.34], [-6.74, 0.02, 42.96], [-3.9, 2.07, 42.96], [-9.56, 3.95, 42.96], [-5.13, 1.97, 41.57], [-8.06, 1.97, 41.51], [-9.67, 0.02, 40.12], [-6.84, 2.07, 40.12], [-6.63, 3.95, 40.12], [-8.07, 1.99, 38.75], [-5.15, 1.98, 38.58], [-6.7, 0.03, 37.33], [-3.9, 2.07, 37.21], [-9.57, 3.95, 37.23], [-5.03, 1.97, 35.73], [-8.04, 1.99, 35.97], [-9.67, 0.02, 34.16], [-6.89, 2.06, 34.6], [-6.5, 3.95, 34.48], [-8.1, 1.98, 33.3]], "relaxed_positions_A": [[-12.31, 2.0, 7.89], [-10.56, 3.99, 8.03], [-12.31, 1.99, 9.93], [-12.32, 3.99, 9.84], [-14.08, 3.99, 11.79], [-12.31, 1.99, 11.97], [-14.07, 3.99, 14.25], [-12.31, 2.0, 14.42], [-14.07, 3.99, 16.3], [-14.07, 2.0, 16.3], [-12.31, 2.0, 18.18], [-14.07, 3.99, 18.35], [-12.31, 2.0, 20.64], [-10.56, 0.0, 20.81], [-12.31, 2.0, 22.69], [-12.31, 3.99, 22.69], [-14.07, 3.99, 24.57], [-12.31, 2.0, 24.74], [-14.08, 0.0, 26.97], [-12.29, 2.0, 27.22], [-14.12, 3.99, 29.01], [-13.99, 2.0, 29.08], [-12.42, 2.0, 31.03], [-10.5, 0.0, 31.35], [-8.79, 2.0, 7.89], [-7.04, 3.99, 8.03], [-8.79, 1.99, 9.93], [-8.8, 3.99, 9.84], [-10.56, 3.99, 11.79], [-8.79, 1.99, 11.97], [-10.56, 3.99, 14.25], [-8.8, 2.0, 14.42], [-10.56, 3.99, 16.3], [-10.56, 2.0, 16.3], [-8.8, 2.0, 18.18], [-10.56, 3.99, 18.35], [-8.8, 2.0, 20.64], [-7.04, 0.0, 20.81], [-8.8, 2.0, 22.69], [-8.8, 3.99, 22.69], [-10.56, 3.99, 24.57], [-8.8, 2.0, 24.74], [-10.55, 0.0, 27.15], [-8.81, 2.0, 27.2], [-10.54, 0.0, 29.24], [-10.61, 2.0, 29.13], [-8.7, 2.0, 30.91], [-7.02, 0.0, 30.99], [-5.28, 2.0, 7.89], [-3.52, 3.99, 8.03], [-5.28, 1.99, 9.93], [-5.28, 3.99, 9.84], [-7.04, 3.99, 11.79], [-5.28, 1.99, 11.97], [-7.04, 3.99, 14.25], [-5.28, 2.0, 14.42], [-7.04, 3.99, 16.3], [-7.04, 2.0, 16.3], [-5.28, 2.0, 18.18], [-7.04, 3.99, 18.35], [-5.28, 2.0, 20.64], [-3.52, 0.0, 20.81], [-5.28, 2.0, 22.69], [-5.28, 3.99, 22.69], [-7.04, 3.99, 24.57], [-5.28, 2.0, 24.74], [-7.06, 0.0, 26.95], [-5.25, 2.0, 27.17], [-7.06, 3.99, 28.99], [-6.95, 2.0, 29.02], [-5.34, 2.0, 30.89], [-3.66, 3.99, 31.25], [-1.76, 2.0, 7.89], [-0.0, 3.99, 8.03], [-1.76, 1.99, 9.93], [-1.77, 3.99, 9.84], [-3.52, 3.99, 11.79], [-1.76, 1.99, 11.97], [-3.52, 3.99, 14.25], [-1.76, 2.0, 14.42], [-3.52, 3.99, 16.3], [-3.52, 2.0, 16.3], [-1.76, 2.0, 18.18], [-3.52, 3.99, 18.35], [-1.76, 2.0, 20.64], [0.0, 0.0, 20.81], [-1.76, 2.0, 22.69], [-1.76, 3.99, 22.69], [-3.52, 3.99, 24.57], [-1.76, 2.0, 24.74], [-3.53, 0.0, 27.09], [-1.73, 2.0, 27.23], [-3.61, 3.99, 29.16], [-3.42, 2.0, 29.13], [-1.7, 2.0, 30.97], [-17.52, 0.0, 31.15], [-15.83, 2.0, 7.89], [-14.08, 3.99, 8.03], [-15.83, 1.99, 9.93], [-15.84, 3.99, 9.84], [-0.0, 3.99, 11.79], [-15.83, 1.99, 11.97], [0.0, 3.99, 14.25], [-15.83, 2.0, 14.42], [0.0, 3.99, 16.3], [0.0, 2.0, 16.3], [-15.83, 2.0, 18.18], [0.0, 3.99, 18.35], [-15.83, 2.0, 20.64], [-14.07, 0.0, 20.81], [-15.83, 2.0, 22.69], [-15.83, 3.99, 22.69], [-17.59, 3.99, 24.57], [-15.83, 2.0, 24.74], [-0.03, 0.0, 27.04], [-15.81, 2.0, 27.17], [-17.59, 0.0, 29.1], [-17.46, 2.0, 29.07], [-15.75, 2.0, 30.89], [-14.13, 0.0, 31.02], [-2.39, 1.99, 52.55], [-3.8, -0.0, 51.47], [-1.13, 2.0, 51.37], [-0.69, 3.98, 51.44], [-2.21, 1.98, 49.92], [-16.78, 1.98, 50.03], [-0.84, 0.01, 48.56], [-15.61, 2.05, 48.61], [-3.69, 3.95, 48.6], [-16.84, 1.97, 47.2], [-2.18, 1.97, 47.14], [-3.79, 0.02, 45.75], [-0.95, 2.07, 45.75], [-0.75, 3.95, 45.75], [-2.18, 1.97, 44.36], [-16.84, 1.97, 44.3], [-0.86, 0.02, 42.91], [-15.61, 2.07, 42.92], [-3.68, 3.95, 42.92], [-16.84, 1.97, 41.53], [-2.18, 1.97, 41.47], [-3.79, 0.02, 40.08], [-0.95, 2.07, 40.08], [-0.75, 3.95, 40.08], [-2.19, 1.99, 38.73], [-16.86, 1.98, 38.59], [-0.85, 0.02, 37.33], [-15.6, 2.07, 37.23], [-3.7, 3.94, 37.21], [-16.72, 1.98, 35.74], [-2.16, 1.99, 35.99], [-3.69, 0.01, 34.07], [-0.98, 2.03, 34.65], [-0.64, 3.96, 34.58], [-2.15, 1.99, 33.33], [-14.11, 1.99, 52.55], [-15.53, -0.0, 51.47], [-12.86, 2.0, 51.37], [-12.41, 3.98, 51.44], [-13.94, 1.98, 49.92], [-10.92, 1.98, 50.03], [-12.57, 0.01, 48.56], [-9.75, 2.05, 48.61], [-15.42, 3.95, 48.6], [-10.97, 1.97, 47.2], [-13.9, 1.97, 47.14], [-15.52, 0.02, 45.75], [-12.68, 2.07, 45.75], [-12.48, 3.95, 45.75], [-13.91, 1.97, 44.36], [-10.97, 1.97, 44.3], [-12.59, 0.02, 42.91], [-9.75, 2.07, 42.92], [-15.41, 3.95, 42.92], [-10.97, 1.97, 41.53], [-13.9, 1.97, 41.47], [-15.52, 0.02, 40.08], [-12.68, 2.07, 40.08], [-12.48, 3.95, 40.08], [-13.93, 1.98, 38.72], [-11.01, 1.98, 38.57], [-12.54, 0.02, 37.31], [-9.74, 2.09, 37.17], [-15.41, 3.95, 37.23], [-10.9, 1.99, 35.71], [-13.93, 1.98, 35.95], [-15.43, 0.01, 34.28], [-12.76, 2.01, 34.6], [-12.43, 3.98, 34.52], [-13.92, 1.99, 33.26], [-8.25, 1.99, 52.55], [-9.67, -0.0, 51.47], [-6.99, 2.0, 51.37], [-6.55, 3.98, 51.44], [-8.07, 1.98, 49.92], [-5.06, 1.98, 50.03], [-6.7, 0.01, 48.56], [-3.89, 2.05, 48.61], [-9.56, 3.95, 48.6], [-5.11, 1.97, 47.2], [-8.04, 1.97, 47.14], [-9.65, 0.02, 45.75], [-6.82, 2.07, 45.75], [-6.61, 3.95, 45.75], [-8.04, 1.97, 44.36], [-5.11, 1.97, 44.3], [-6.72, 0.02, 42.91], [-3.89, 2.07, 42.92], [-9.54, 3.95, 42.92], [-5.11, 1.97, 41.53], [-8.04, 1.97, 41.47], [-9.65, 0.02, 40.08], [-6.82, 2.07, 40.08], [-6.61, 3.95, 40.08], [-8.06, 1.99, 38.73], [-5.14, 1.98, 38.56], [-6.69, 0.03, 37.29], [-3.89, 2.08, 37.16], [-9.57, 3.95, 37.22], [-5.02, 1.98, 35.69], [-8.04, 1.99, 35.96], [-9.68, 0.01, 34.08], [-6.91, 2.05, 34.58], [-6.54, 3.95, 34.48], [-8.13, 1.99, 33.29]], "largest_force_eV_per_A": 0.045}, "notes_on_the_results": {"warnings": ["In the slab of BaTiO₃, the elements' potentials have shifted from the bulk's by amounts that differ by 0.46 eV, and their mean places its edges.", "BaTiO₃'s bare levels, and so the dipole, are those of its partly filled plane, and may be far from a real surface's. So may the line-up, where the crystals hardly bond."]}, "run_times": ["structure search with the learned potential PET-MAD and D3 (225 atoms): 406 s on 16 vCPUs (AMD EPYC).", "r²SCAN+rVV10 potentials and edges of a bulk crystal in our DFT code, 2 runs (5 to 6 atoms): 5 to 17 s each on 16 vCPUs (AMD EPYC, Intel Xeon).", "HSE06 band edges of a bulk crystal in our DFT code, 2 runs (5 to 6 atoms): 12 to 19 s each on 16 vCPUs (AMD EPYC, Intel Xeon).", "r²SCAN+rVV10 relaxation of a slab in our DFT code, 3 runs (105 to 225 atoms): 101 to 2,073 s each on 16 vCPUs (AMD EPYC, Intel Xeon).", "r²SCAN+rVV10 single point of a slab in our DFT code (225 atoms): 279 s on 60 vCPUs (AMD EPYC).", "r²SCAN+rVV10 single point of a slab in our DFT code, 2 runs (105 to 120 atoms): 115 to 122 s each on 16 vCPUs (AMD EPYC, Intel Xeon)."]}